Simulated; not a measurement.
{"formula": "Rb2Li14Sn3O14", "space_group": "Immm", "property": "orbital make-up of the electronic states", "method": {"name": "r²SCAN, with Löwdin's projections of the states", "program": "our DFT code", "known_error": "In our tests on 61 crystals, our DFT code and VASP agreed within 0.05 eV on a centre and 1 point on a share nine times in ten, but another choice of orbitals often changes a share by 10 to 60% of itself, and typically moves a centre by 0.1 eV, or by 0.3 for an early metal's d and 0.7 for a metal's p."}, "notes": ["Our DFT code projects the states on free atoms' orbitals, made orthogonal by Löwdin's method, and our own script averages over energy, so counts and shares are approximate.", "A shell's centre is the mean energy of the middle 80% of its filled states, over all its element's atoms, and its marks are the means around their 10% and 90% points. Its count includes its share of the bonds, so a formally empty shell has one too.", "What a shell has below the lowest energy that is counted, as in the 2s bands of N, O and F, is left out, so its count can be short.", "Energies are from the valence-band top, and states are counted down to −12 eV, or −17 for Rb 4p and Sn 5s. A shell may have gaps between its marks, so its centre is a mean and needn't be a level. Weight in a distant band can pull a mark far out, and the centre too.", "The shares of the highest filled and the lowest empty state are means over any states that are degenerate with them. Those within 0.3 eV can differ, since a flatter band nearby can outweigh that state.", "These states are calculated without spin–orbit coupling, which would split Rb 4p and Sn 5p.", "The remaining notes are on the crystal's structure and ground state.", "The gap in r²SCAN is typically 20 to 30% too narrow, by our tests."], "caution": "Some of these results are doubtful; see the notes after them.", "values": {"filled_shells": {"Rb 4p": {"electrons_per_atom": 5.9, "centre_eV": -9.68, "lower_mark_eV": -10.1, "upper_mark_eV": -9.4}, "Sn 5s": {"electrons_per_atom": 0.7, "centre_eV": -5.6, "lower_mark_eV": -8.5, "upper_mark_eV": -5.2}, "Sn 5p": {"electrons_per_atom": 1.0, "centre_eV": -3.11, "lower_mark_eV": -3.8, "upper_mark_eV": -2.1}, "O 2p": {"electrons_per_atom": 5.3, "centre_eV": -1.38, "lower_mark_eV": -3.6, "upper_mark_eV": -0.3}}, "shares_within_0.3_eV_of_the_valence_band_top_percent": {"O 2p": 97, "the rest": 2}, "shares_within_0.3_eV_of_the_conduction_band_bottom_percent": {"O 2p": 18, "Sn 5s": 18, "the rest": 64}, "shares_of_the_highest_filled_state_percent": {"O 2p": 98, "the rest": 2}, "shares_of_the_lowest_empty_state_percent": {"Sn 5s": 16, "O 2p": 14, "the rest": 69}}, "structure": {"cell": {"a": 7.187, "b": 7.778, "c": 12.445}, "sites": [["Rb", "4e", 0.2674, 0, 0], ["Li", "4g", 0, 0.3407, 0], ["Li", "8l", 0, 0.3552, 0.2706], ["Li", "16o", 0.2274, 0.3418, 0.1357], ["Sn", "2c", 0.5, 0.5, 0], ["Sn", "4i", 0, 0, 0.2311], ["O", "4f", 0.2125, 0.5, 0], ["O", "8l", 0, 0.1781, 0.3733], ["O", "8l", 0, 0.2107, 0.1324], ["O", "8m", 0.2847, 0, 0.2454]], "relaxed_in": "r²SCAN", "starting_structure": "a guess, made by putting other elements into another crystal's structure, and relaxing or resizing it with learned potentials"}, "ground_state": {"method": "r²SCAN", "program": "our DFT code", "energy_above_hull_meV_per_atom": 0, "magnetic_order": "none"}, "notes_on_the_results": {"notes": ["The highest energy at which Rb 4p holds most of the states is −9.22 eV, and the next band begins 3.15 eV above that.", "The rest of the states lies in shells that aren't named, such as most elements' outer s, or in no orbital, as between the atoms. At the conduction-band bottom it is so large that the named shells are a poor description. Most metals' empty p shells aren't projected on, so their neighbours' counts and shares take in part of that weight."]}, "run_times": {"this_property": ["Our DFT code, r²SCAN single point with density of states (33 atoms, 4×4×4 k-mesh, 9×9×9 k-mesh for the density of states): 63 s on 16 vCPUs (Intel Xeon)."]}}